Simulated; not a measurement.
{"capacitor": "A film of wurtzite Al₀.₆₇Sc₀.₃₃N (0001), 8 cation planes thick, at the polar bulk's lattice, between Ti-ended TiN(111) electrodes, polarised upwards, with one added N atom in the layer of cation plane 6", "model": "It's a periodic stack at 0 K, which starts as one domain with abrupt, coherent interfaces, though the search may move their outermost anions. One slab of the electrode joins the film's top to the next image's bottom, which shorts the capacitor. The cell's area is 55.3 Å², each plane has 6 of the film's cations, and the electrodes are strained onto it. The alloy is one ordered arrangement, with the same composition in every layer, and its rarer cations in zigzag chains of neighbours across the film, so its gap can differ from a random alloy's. Unless a change is named, the film starts stoichiometric, in whole bilayers. Polarisation is counted from the flat, layered form's, so it points to the metal-polar face.", "method": "Plane-wave PAW DFT in VASP 6.6.1 at 520 eV, with 3 irreducible k-points, Gaussian smearing of 0.15 eV and no spin. For each face the learned potential PET-MAD proposed structures, from a basin-hopping search of the registry and the outermost atoms' places, at one orientation of the electrode. Where it found several low ones, they were ranked by three DFT steps each, in a film of 6 cation planes whose middle was held as in the bulk. The whole stack's atoms and its third cell vector were then relaxed in r²SCAN+rVV10, with PET-MAD proposing the steps. Every other method is a single point on that structure. In that relaxed stack PET-MAD tried 24 places for the atom. After three DFT steps its best starts had 0.00 eV and 0.00 eV over the one that was relaxed in r²SCAN+rVV10, as a neutral cell. The defect repeats every 55 Å² (1.8×10¹⁴ cm⁻²), with its nearest image 5.6 Å away. A defect can trade electrons with the electrodes, and a charged one is then a sheet of charge, which can cost more than a dilute one would. The N comes from N₂ at 0 K, with no zero-point energy or correction of the molecule's binding. Where atoms took each other's sites, the defect is given where it ended. The bands' shifts are those of the electrostatic potential at the cations. A barrier is the distance from the Fermi level to the film's band edge, extrapolated to its outermost cations along the straight line of the electrostatic potential at its middle's atoms, whose slope is the field. In a polar (001) fluorite that line is fitted with a tail from each face, which falls to 31% a plane, so its field is the one that the middle would have without the faces' distortions. r²SCAN+rVV10's edges are those of a crystal that repeats the film's middle, on a Γ-centred mesh and without spin–orbit coupling. A layer's offset is null where it lacks a fifth or more of the bulk's anions.", "known_errors": "These energies have no measured values to be checked against. Faces of nearly the same energy can have very different barriers, and the search can miss a lower one. Between HfO₂, Hf₀.₅Zr₀.₅O₂ and ZrO₂ on one electrode, beyond the usual shift between those films, 30% of the barriers differed by over 0.25 eV (14% of their mean), and the worst by 2.5 eV, which can reverse the change on switching. So such a difference may come from the face that was found, and not from the film or electrode.", "numerical_checks": "The relaxation took 5 DFT points, and left a largest force of 0.015 eV/Å. A single point with spin ended with no moment over 0.05 µB.", "doubts": ["The electrode is strained by up to 5.6%."], "the_film's_bulk": {"lattice": "stress-free", "atoms_in_its_cell": 12, "that_cell's_r²SCAN+rVV10_edges_A": [5.636, 5.657, 4.96], "angles_deg": [90.0, 90.0, 119.9], "gaps_eV": {"r²SCAN+rVV10": 3.28, "PBEsol": 2.8, "LDA": 2.75, "RPBE": 2.94, "TASK": 3.93, "HSE06": 4.2}, "the_polar_phase's_r²SCAN+rVV10_polarisation_across_the_film_uC_per_cm2": 106.3, "its_PBEsol_optical_permittivity": 5.7}, "the_electrodes": {"crystal": "rock-salt TiN", "face": "Ti-ended TiN(111)", "r²SCAN+rVV10_bulk_a_b_c_A": [4.222, 4.222, 4.222], "principal_strains_to_fit_the_film_percent": [-5.1, -5.6], "atomic_planes": 7, "atoms_in_its_first_plane": {"Ti": 8}}, "energy_to_make_it_eV": {"r²SCAN+rVV10": 2.43, "PBEsol": 2.31, "LDA": 1.8, "RPBE": 3.27, "the_methods_agree_in_sign": "yes", "PBEsol_on_a_finer_k-mesh": 2.33}, "without_the_defect": {"outcome": "It stays polar, with 106% of the bulk's polarisation across its middle.", "r²SCAN+rVV10_barriers_at_the_bottom_and_top_eV": {"for_electrons": [0.73, 1.78], "for_holes": [2.67, 1.62]}, "r²SCAN+rVV10_upward_field_MV_per_cm": 6.0}, "r²SCAN+rVV10_surroundings": {"the_moved_or_added_atom": {"height_above_the_bottom_cation_plane_A": 12.08, "its_nearest_atoms_A": "N 1.48; Al 1.84; Al 2.00; Sc 2.14; Sc 2.35; N 2.60; Sc 2.69; N 2.75", "Bader_charge_e": -1.44}, "electrons_that_the_electrode's_own_atoms_gain_at_the_bottom_and_top_by_Bader": [-0.11, -0.17], "cation_planes_from_the_bottom": {"height_A": [0.0, 2.49, 4.99, 7.5, 10.03, 12.52, 14.95, 17.41], "cations'_offset_above_their_layer's_anions_A": [0.66, 0.56, 0.56, 0.57, 0.58, 0.52, 0.44, 0.49], "that_offset_in_the_bulk_A": [0.5, 0.5, 0.5, 0.5, 0.5, 0.5, 0.5, 0.5], "states_at_the_Fermi_level_per_eV_and_cation": [0.073, 0.0068, 0.00082, 0.00019, 0.00079, 0.0022, 0.0095, 0.038], "cations'_mean_Bader_charge_e": [2.15, 2.23, 2.23, 2.23, 2.23, 2.23, 2.23, 1.78], "that_offset_without_the_defect_A": [0.63, 0.53, 0.53, 0.54, 0.54, 0.54, 0.53, 0.56], "the_defect's_shift_of_the_bands_against_the_Fermi_level_eV": [0.04, 0.2, 0.37, 0.52, 0.56, 0.64, 0.25, 0.16]}}, "r²SCAN+rVV10_structure": {"formula": "Sc16N73Al32Ti32", "cell_A": [[5.636, 0.0, 0.0], [0.0, 9.81, 0.0], [0.141, -4.881, 29.927]], "only_these_atoms_are_printed": "those within 4.5 Å of the defect", "atoms_x_y_z_A": "N 4.63 1.78 9.40; N 4.68 8.07 9.41; N 2.08 9.79 9.60; Al 0.00 3.25 9.99; Al 0.04 6.57 9.99; Al 2.88 8.09 10.00; Al 2.83 1.69 10.01; Sc 5.61 0.02 10.16; N 2.98 7.81 11.84; N 2.78 1.90 11.86; N 0.11 6.58 11.86; N 0.02 3.19 11.87; N 4.68 0.15 12.08; N 0.41 9.47 12.35; Sc 2.38 9.72 12.49; Al 4.72 8.01 12.49; Al 4.49 1.93 12.52; Al 1.85 6.55 12.53; Al 1.76 3.23 12.55; N 4.60 7.97 14.37; N 4.58 1.89 14.38; Sc 5.62 0.01 14.60; N 2.14 9.81 14.76; Al 2.85 1.72 15.05; Al 2.88 8.09 15.05; Al 0.01 3.24 15.07"}, "run_times": ["r²SCAN+rVV10 relaxation of the film's bulk crystal in VASP (12 atoms): 1,844 s on 32 vCPUs (AMD EPYC).", "r²SCAN+rVV10, PBEsol, LDA, RPBE, TASK band edges of the film's bulk crystal in VASP (12 atoms): 82 s on 32 vCPUs (Intel Xeon).", "HSE06 band edges of the film's bulk crystal in VASP (12 atoms): 927 s on 32 vCPUs (AMD EPYC).", "r²SCAN+rVV10 Berry phases and PBEsol optical permittivity of the film's bulk crystal in VASP (12 atoms): 672 s on 32 vCPUs (AMD EPYC).", "r²SCAN+rVV10 relaxation of an electrode's bulk crystal in VASP (8 atoms): 752 s on 16 vCPUs (AMD EPYC).", "r²SCAN+rVV10 relaxation and single points of a molecule in VASP (2 atoms): 178 s on 16 vCPUs (AMD EPYC).", "search for an interface's structure with the learned potential PET-MAD, 2 runs (104 atoms): 495 to 572 s each on 32 vCPUs (AMD EPYC, Intel Xeon).", "first relaxation of a capacitor with the learned potential PET-MAD, 5 runs (128 to 152 atoms): 16 to 29 s each on 8 vCPUs (AMD EPYC).", "r²SCAN+rVV10 relaxation of a capacitor in VASP, with steps from PET-MAD, 8 runs (128 to 153 atoms): 1,398 to 3,574 s each on 32 vCPUs (AMD EPYC, Intel Xeon).", "search for a defect's site with the learned potential PET-MAD (152 atoms): 93 s on 32 vCPUs (Intel Xeon).", "r²SCAN+rVV10 single point of a capacitor in VASP, with Bader charges by critic2, 2 runs (152 to 153 atoms): 1,066 to 1,287 s each on 32 vCPUs (Intel Xeon).", "PBEsol, LDA, RPBE single points of a capacitor in VASP, 2 runs (152 to 153 atoms): 909 to 1,718 s each on 32 vCPUs (AMD EPYC, Intel Xeon).", "PBEsol single point of a capacitor in VASP, 2 runs (152 to 153 atoms): 941 to 1,023 s each on 32 vCPUs (AMD EPYC, Intel Xeon).", "r²SCAN+rVV10 single point of a capacitor with spin in VASP, 2 runs (152 to 153 atoms): 2,664 to 3,358 s each on 32 vCPUs (AMD EPYC, Intel Xeon).", "TASK single point of a capacitor in VASP (152 atoms): 976 s on 32 vCPUs (AMD EPYC).", "r²SCAN+rVV10 band edges and Berry phase of a crystal that repeats the film's middle in VASP (12 atoms): 92 s on 32 vCPUs (AMD EPYC)."]}